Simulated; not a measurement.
{"material": "Pbcn Mo₂C(010) on P6₃22 BaAl₂O₄(0001)", "family": "metals on semiconductors and insulators", "design": {"substrate": "BaAl2O4", "film": "Mo2C", "fit": 1}, "method": "One abrupt interface between two stoichiometric slabs in vacuum, at 0 K, with the film strained to the substrate. Indices are on the axes of each space group's standard setting. Each crystal was relaxed beforehand in r²SCAN+rVV10 in VASP. The learned potential PET-MAD ranked its faces and endings, and with D3 chose the arrangement, and but for magnetic metals and some other magnets set the film's thinning and inner displacements and each slab's far face, which DFT holds as they are. r²SCAN+rVV10 in our DFT code (PAW, 480 eV, dipole correction) relaxed up to 6 Å on each side of the interface, and the same atoms of each slab alone, for up to three pairs of endings. The values are those of the pair with the highest work of separation less the cost of its two cuts, which is the potential's less what the bare slabs gain in DFT. Band edges are those of the unstrained bulk crystals in HSE06, plus any spin–orbit shift from r²SCAN in VASP, lined up by the atoms' potentials in each slab's middle, and followed to the interface along any field there.", "check_against_measurements": {"summary": "The barriers were compared with published measurements on 249 pairs, whatever face was measured and with a pair's two barriers related by its measured gap, and were 0.45 eV off for electrons and 0.53 for holes (root mean square), with the largest misses on wide gaps. Their differences between two substrates under one metal beat predicting none, though for electrons only narrowly without the gaps of over 5 eV, but those between two metals on one substrate didn't: they were 0.44 eV off against 0.38, though 70% of those measured at 0.2 eV or more had the right sign. The works were compared with those of 62 pairs, mostly from liquid drops on ceramics or glass and then raised by 28% (the median by which the solid metals' calculated surface energies exceed their liquids' measured surface tensions), and were 0.76 J/m² too high on average, most of all on nitrides, SiC and diamond, and their differences were worse than predicting none (1.04 against 0.54 J/m²). The dipole is unchecked. Where two metals' barriers were calculated to differ by 0.65 eV or more, the measured difference was typically a third of that, so a ranking of metals is the calculation's, and may not hold in real contacts. The 25 electron barriers that were calculated at 0.6 eV or less, with 1.5 eV or more for holes, were 0.5 eV too low on average. About a fifth of the library was added after this comparison: most of its magnets, ordered alloys and semimetals, every crystal of over 24 atoms, and those with Pr, Nd or a noble gas. Eleven electron barriers with those metals, seven of them Cr's, were then 0.77 eV off, or 0.43 without Cr on BN, which was 2.2 eV too low. Three more were stopped unfinished.", "properties": {"electron barrier": {"bar": "missed, with an error in a change of substrate of 0.63 eV, against a bar of 0.40 and 1.31 for predicting no change", "least_change_taken_as_resolved": "0.65 eV"}, "hole barrier": {"bar": "missed, with an error in a change of substrate of 0.80 eV, against a bar of 0.40 and 1.71 for predicting no change", "least_change_taken_as_resolved": "0.8 eV"}}, "failed": {"a barrier's change between two metals on one substrate": "an error of 0.44 eV, against a bar of 0.40 and 0.38 for predicting no change", "work of separation": "an error in a change of 1.04 J/m², against a bar of 0.45 and 0.54 for predicting no change"}}, "known_limit": "Against measurements of liquid metals on crystals with a gap, this method's works of separation did worse than predicting no change. They are those of ideal, clean faces, and can be many times the measured ones, above all on diamond, SiC and nitrides.", "warnings": ["Nothing tests how far the two crystals would react in time, or whether this interface could be grown. Other faces, endings or oxygen contents can give very different values."], "caution": "Some of these results are doubtful; see the notes after them.", "substrate": {"formula": "BaAl2O4", "space_group": "P6_322", "lattice_lengths_A": [5.183, 5.183, 8.867], "face": "(0001)", "cells_in_the_ending": 1, "outer_planes_before_relaxing": "Al, O₃ at 0.5 Å, Al at 1.0 Å, BaO at 2.7 Å", "on_the_relaxed_bare_face": "each element's outermost atom lies at a depth of 0.0 Å for Al, 0.2 Å for O and 2.4 Å for Ba", "hse06_gap_eV": 5.63, "r2scan_rvv10_gap_without_spin_orbit_coupling_eV": 4.43, "spin_orbit_coupling_included": true, "bare_ionisation_energy_eV": 7.17, "bare_electron_affinity_eV": 1.54}, "film": {"formula": "Mo2C", "space_group": "Pbcn", "lattice_lengths_A": [4.721, 6.046, 5.207], "face": "(010)", "cells_in_the_ending": 1, "outer_planes_before_relaxing": "Mo₂C, Mo₂C at 1.5 Å", "on_the_relaxed_bare_face": "each element's outermost atom lies at a depth of 0.0 Å for C and 0.3 Å for Mo", "note": "The lattice lengths are the unstrained crystal's, and the bare levels the strained film's.", "bare_work_function_eV": 4.28}, "fit": "2 cells of Mo₂C(010) on 2 of BaAl₂O₄(0001), with [001] along [11-20], in 46.5 Å² and 118 atoms; the film is strained by −0.5% and −4.9% in the plane and +3.1% along its normal", "values": {"electron_barrier_eV": 1.59, "hole_barrier_eV": 4.05, "work_of_separation_J_per_m2": 2.12, "shortest_distance_across_A": 2.09, "interface_dipole_eV": 1.15}, "standard_errors": {}, "definitions": {"electron_barrier_eV": "The substrate's conduction edge less the Fermi level.", "hole_barrier_eV": "The Fermi level less the substrate's valence edge.", "work_of_separation_J_per_m2": "The energy to part the interface into two relaxed slabs, with the film still strained.", "shortest_distance_across_A": "The shortest distance between an atom of the substrate and one of the film.", "interface_dipole_eV": "How far joining raises the film's levels against the substrate's, from where a common vacuum level puts them."}, "search": ["the learned potential PET-MAD, with D3's dispersion, relaxed 64 placings of 4 pairs of endings, and has a work of separation of 2.19 J/m² for this one", "BaAl₂O₄ ends, before relaxing and in one cell of its face, in Al, O₃ at 0.5 Å, Al at 1.0 Å, BaO at 2.7 Å", "Mo₂C ends, before relaxing and in one cell of its face, in Mo₂C, Mo₂C at 1.5 Å"], "other_endings": ["in the same DFT with Mo₂C ending in another arrangement of the same planes, which ranks 0.15 J/m² behind: electron barrier 1.49 eV, hole barrier 4.15 eV, dipole +1.50 eV and work of separation 1.92 J/m², with a bare work function of 4.52 eV for Mo₂C and C–Al nearest across (its joined cell's furthest atom, of O, moved 0.99 Å)", "in the same DFT with BaAl₂O₄ ending in BaO, Al at 1.7 Å, O₃ at 2.2 Å, Al at 2.7 Å, which ranks 0.67 J/m² behind: electron barrier 0.71 eV, hole barrier 4.93 eV, dipole +3.08 eV and work of separation 1.44 J/m², with a bare ionisation energy of 6.13 eV for BaAl₂O₄ and Mo–O nearest across (its joined cell's furthest atom, of O, moved 0.68 Å)"], "bonding": "shortest distance across 2.09 Å (Mo–O, the film's atom first); contacts within 1.17 times their covalent radii and 0.7 Å of both atoms' shortest: Mo–O 8.6 per nm² at 2.09–2.53 Å, C–Al 2.1 per nm² at 2.11 Å, Mo–Al 6.4 per nm² at 2.56–2.78 Å", "structure": {"cell_A": [[5.183, 0.0, 0.0], [0.0, 8.978, 0.0], [0.0, 0.0, 48.0]], "symbols": "Ba O Al O O O Al Ba O Al O O O Al Ba O Al O O O Al Ba O Al O O O Al Ba O Al O O O Al Ba O Al O O O Al Ba O Al O O O Al Ba O Al O O O Al Ba O Al O O O Al Ba O Al O O O Al C Mo Mo Mo Mo C C Mo Mo Mo Mo C C Mo Mo Mo Mo C C Mo Mo Mo Mo C C Mo Mo Mo Mo C C Mo Mo Mo Mo C C Mo Mo Mo Mo C C Mo Mo Mo Mo C", "substrate_atoms": 70, "positions_from_the_learned_potential_A": [[5.18, 8.98, 7.58], [2.6, 1.5, 7.32], [2.59, 1.5, 9.05], [3.5, 2.91, 9.64], [0.91, 1.58, 9.63], [0.77, 4.5, 9.64], [5.18, 2.99, 10.11], [5.18, 0.0, 11.85], [0.0, 2.99, 11.85], [-0.0, 2.99, 13.59], [4.41, 4.49, 14.07], [4.27, 1.58, 14.07], [1.68, 2.91, 14.07], [2.59, 1.5, 14.55], [0.0, 0.0, 16.29], [2.59, 1.5, 16.29], [2.59, 1.5, 18.03], [3.5, 2.91, 18.51], [0.91, 1.58, 18.51], [0.77, 4.49, 18.51], [-0.0, 2.99, 18.98], [0.0, 0.0, 20.72], [-0.0, 2.99, 20.72], [-0.0, 2.99, 22.46], [4.41, 4.49, 22.94], [4.27, 1.58, 22.94], [1.68, 2.91, 22.94], [2.61, 1.51, 23.43], [0.24, 8.9, 25.06], [2.55, 1.74, 25.19], [2.9, 1.35, 26.85], [3.98, 2.49, 27.6], [1.35, 1.29, 27.69], [0.87, 4.37, 27.41], [0.48, 2.77, 28.01], [2.59, 4.49, 7.58], [0.01, 5.98, 7.32], [5.18, 5.99, 9.05], [0.9, 7.4, 9.64], [3.51, 6.07, 9.63], [3.36, 0.01, 9.64], [2.59, 7.48, 10.11], [2.59, 4.49, 11.85], [2.59, 7.48, 11.85], [2.59, 7.48, 13.59], [1.82, 0.0, 14.07], [1.68, 6.07, 14.07], [4.27, 7.4, 14.07], [-0.0, 5.99, 14.55], [2.59, 4.49, 16.29], [-0.0, 5.99, 16.29], [-0.0, 5.99, 18.03], [0.91, 7.4, 18.51], [3.5, 6.07, 18.51], [3.36, 0.0, 18.51], [2.59, 7.48, 18.98], [2.59, 4.49, 20.72], [2.59, 7.48, 20.72], [2.59, 7.48, 22.46], [1.82, 0.0, 22.94], [1.68, 6.07, 22.94], [4.27, 7.4, 22.94], [5.16, 5.97, 23.43], [2.59, 4.48, 25.05], [4.92, 5.79, 25.17], [0.16, 5.87, 26.86], [1.4, 7.07, 26.71], [3.95, 6.22, 27.86], [3.6, 8.76, 26.78], [2.77, 7.52, 27.62], [4.97, 1.36, 40.68], [1.35, 2.56, 40.32], [3.41, 0.16, 40.32], [0.67, 0.17, 39.03], [4.09, 2.55, 39.04], [2.38, 1.36, 39.06], [4.97, 8.09, 37.43], [3.23, 0.26, 37.43], [1.52, 2.46, 37.43], [4.09, 2.46, 35.9], [0.66, 0.26, 35.91], [2.37, 8.09, 35.91], [4.98, 1.34, 34.33], [1.51, 2.5, 34.31], [3.25, 0.2, 34.32], [0.65, 0.2, 32.8], [4.1, 2.49, 32.85], [2.38, 1.33, 32.8], [5.01, 8.12, 31.11], [3.28, 0.26, 31.21], [1.46, 2.38, 31.22], [3.9, 2.47, 29.85], [0.91, 0.36, 29.76], [2.44, 8.04, 29.52], [4.97, 5.85, 40.68], [1.35, 7.04, 40.32], [3.41, 4.65, 40.32], [0.67, 4.66, 39.03], [4.09, 7.04, 39.04], [2.38, 5.84, 39.06], [4.97, 3.6, 37.43], [3.23, 4.74, 37.43], [1.52, 6.95, 37.43], [4.09, 6.95, 35.9], [0.66, 4.74, 35.91], [2.37, 3.6, 35.91], [4.96, 5.84, 34.34], [1.5, 7.0, 34.33], [3.24, 4.7, 34.32], [0.63, 4.71, 32.83], [4.11, 7.0, 32.82], [2.36, 5.87, 32.83], [4.94, 3.6, 31.2], [3.22, 4.77, 31.27], [1.52, 6.95, 31.21], [3.99, 6.81, 29.91], [0.78, 4.7, 29.83], [2.35, 3.61, 29.66]], "relaxed_positions_A": [[5.18, 8.98, 7.58], [2.6, 1.5, 7.32], [2.59, 1.5, 9.05], [3.5, 2.91, 9.64], [0.91, 1.58, 9.63], [0.77, 4.5, 9.64], [5.18, 2.99, 10.11], [5.18, 0.0, 11.85], [0.0, 2.99, 11.85], [0.0, 2.99, 13.59], [4.41, 4.49, 14.07], [4.27, 1.58, 14.07], [1.68, 2.91, 14.07], [2.59, 1.5, 14.55], [0.0, 0.0, 16.29], [2.59, 1.5, 16.29], [2.59, 1.5, 18.03], [3.5, 2.91, 18.51], [0.91, 1.58, 18.51], [0.77, 4.49, 18.51], [0.0, 2.99, 18.98], [0.0, 0.0, 20.72], [0.0, 2.99, 20.72], [0.0, 2.99, 22.46], [4.41, 4.49, 22.94], [4.27, 1.58, 22.94], [1.68, 2.91, 22.94], [2.59, 1.5, 23.44], [0.08, 8.89, 25.03], [2.56, 1.57, 25.2], [2.72, 1.14, 26.9], [3.78, 2.25, 27.72], [1.13, 1.18, 27.68], [0.44, 3.83, 26.47], [0.32, 2.78, 27.86], [2.59, 4.49, 7.58], [0.01, 5.98, 7.32], [5.18, 5.99, 9.05], [0.9, 7.4, 9.64], [3.51, 6.07, 9.63], [3.36, 0.01, 9.64], [2.59, 7.48, 10.11], [2.59, 4.49, 11.85], [2.59, 7.48, 11.85], [2.59, 7.48, 13.59], [1.82, 0.0, 14.07], [1.68, 6.07, 14.07], [4.27, 7.4, 14.07], [0.0, 5.99, 14.55], [2.59, 4.49, 16.29], [0.0, 5.99, 16.29], [0.0, 5.99, 18.03], [0.91, 7.4, 18.51], [3.5, 6.07, 18.51], [3.36, 0.0, 18.51], [2.59, 7.48, 18.98], [2.59, 4.49, 20.72], [2.59, 7.48, 20.72], [2.59, 7.48, 22.46], [1.82, 0.0, 22.94], [1.68, 6.07, 22.94], [4.27, 7.4, 22.94], [5.17, 5.99, 23.45], [2.8, 4.29, 25.11], [4.88, 6.14, 25.18], [0.31, 5.57, 26.7], [1.9, 6.19, 26.78], [4.45, 6.09, 28.06], [3.44, 8.56, 26.77], [2.97, 7.17, 27.64], [4.8, 1.35, 40.65], [1.18, 2.55, 40.29], [3.25, 0.15, 40.29], [0.5, 0.16, 39.01], [3.92, 2.54, 39.01], [2.21, 1.35, 39.03], [4.8, 8.08, 37.4], [3.06, 0.25, 37.41], [1.35, 2.45, 37.41], [3.93, 2.46, 35.88], [0.49, 0.25, 35.88], [2.21, 8.09, 35.88], [4.8, 1.35, 34.3], [1.33, 2.5, 34.31], [3.08, 0.21, 34.31], [0.5, 0.18, 32.82], [3.92, 2.51, 32.81], [2.21, 1.35, 32.75], [4.86, 8.16, 31.14], [3.12, 0.28, 31.15], [1.25, 2.36, 31.14], [3.64, 2.47, 29.8], [0.77, 0.31, 29.73], [2.31, 7.95, 29.49], [4.8, 5.84, 40.65], [1.18, 7.04, 40.29], [3.25, 4.64, 40.29], [0.5, 4.65, 39.01], [3.92, 7.03, 39.01], [2.21, 5.84, 39.03], [4.8, 3.59, 37.4], [3.06, 4.74, 37.41], [1.35, 6.94, 37.41], [3.93, 6.95, 35.88], [0.49, 4.74, 35.88], [2.21, 3.6, 35.88], [4.79, 5.83, 34.3], [1.33, 6.99, 34.32], [3.06, 4.69, 34.3], [0.45, 4.69, 32.77], [3.95, 7.02, 32.82], [2.2, 5.85, 32.78], [4.72, 3.56, 31.17], [2.98, 4.73, 31.21], [1.38, 6.99, 31.24], [3.92, 6.83, 29.99], [0.45, 4.73, 29.84], [2.03, 3.65, 29.5]], "largest_force_eV_per_A": 0.075}, "notes_on_the_results": {"warnings": ["The joined cell has rearranged, moving an atom of O in BaAl₂O₄ by 1.7 Å, and another search could end elsewhere."]}, "run_times": ["structure search with the learned potential PET-MAD and D3 (118 atoms): 269 s on 16 vCPUs (AMD EPYC).", "r²SCAN+rVV10 potentials and edges of a bulk crystal in our DFT code (14 atoms): 6 s on 16 vCPUs (AMD EPYC).", "HSE06 band edges of a bulk crystal in our DFT code (14 atoms): 11 s on 16 vCPUs (AMD EPYC).", "r²SCAN+rVV10 relaxation of a slab in our DFT code, 7 runs (48 to 118 atoms): 70 to 1,140 s each on 16 vCPUs (Intel Xeon).", "r²SCAN+rVV10 single point of a slab in our DFT code, 7 runs (48 to 118 atoms): 38 to 395 s each on 16 vCPUs (Intel Xeon)."]}